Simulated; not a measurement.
{"formula": "FrK2Cu3As2", "space_group": "R-3m", "property": "band gap", "method": {"name": "HSE06, without phonons or spin–orbit coupling, but for the values that name the coupling", "program": "dft", "known_error": "In our tests on 80 compounds of Cu or Ag, HSE06 missed the measured gap by 0.35 eV on average, and was usually too narrow."}, "notes": ["The change that spin–orbit coupling makes to the gap is from HSE06 made self-consistent with it.", "Coordinates of k are in the reciprocal axes of the conventional cell.", "The remaining notes are on the crystal's structure and ground state.", "Nearly all the compounds of Fr from which the hull is built are copies of like elements' compounds, so a missing competing phase is likelier than usual."], "structure": {"cell": {"a": 5.839, "c": 20.944}, "sites": [["Fr", "3a", 0, 0, 0], ["K", "6c", 0, 0, 0.4122], ["Cu", "9d", 0.5, 0, 0.5], ["As", "6c", 0, 0, 0.2435]], "relaxed_in": "r²SCAN+rVV10", "starting_structure": "a guess, made by putting other elements into another crystal's structure, with its cell estimated from like compounds, by learned potentials and a fit to DFT's volumes"}, "values": {"band_gap_eV": 1.82, "gap_type": "indirect", "valence_top_at": "zone-boundary point k = (0, 0.5, 1)", "conduction_bottom_at": "zone-boundary point k = (0, 0, 1.5)", "least_direct_gap_eV": 1.9, "least_direct_gap_at": "zone-boundary point k = (0, 0.5, 1)", "band_gap_with_spin_orbit_eV": 1.82, "least_direct_gap_with_spin_orbit_eV": 1.87}, "ground_state": {"method": "r²SCAN+rVV10", "program": "dft", "energy_above_hull_meV_per_atom": 0, "band_gap_eV": 1.23, "band_gap_with_spin_orbit_eV": 1.19, "magnetic_order": "none"}, "run_times": {"this_property": ["HSE06 single point with band energies (8 atoms, 108 k-points, bands at 4 k-points): 30 s on 32 vCPUs (AMD EPYC).", "HSE06 single point with band energies (8 atoms, 25 k-points, bands at 2 k-points): 14 s on 16 vCPUs (AMD EPYC).", "HSE06+SOC single point with band energies (8 atoms, 25 k-points, bands at 2 k-points): 3.3 min on 32 vCPUs (Intel Xeon).", "Together these used 2.1 vCPU-hours."]}}